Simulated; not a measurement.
{"property": "binding of a point defect to a dislocation", "host": "Mo", "host_structure": "bcc", "dislocation": "1/2⟨111⟩ edge dislocation", "burgers_vector": "1/2⟨111⟩, 2.71 Å long", "line": "⟨112⟩", "glide_plane": "{110}", "defect": "In in place of Mo", "series": ["Substitutes for Mo, and its vacancy, at the 1/2⟨111⟩ edge dislocation in Mo, by defect", "In in place of Mo at the dislocations of Mo, by dislocation", "Substitutional In at the 1/2⟨111⟩ edge dislocation in bcc elements, by host"], "definition": "The defect's energy in the perfect crystal less that at its best place found at the core, each over the same cell without it, so that a positive value means attraction. The defect is defined by the atoms added and removed, and may take any shape.", "cell": "A periodic cell of 609 atoms, 7.7 Å long along the line, has two straight dislocations of opposite sign. Each lies 24 Å from the nearest other, and the cell was strained to cancel its mean normal stresses across the line, which leaves shear stresses of up to 0.1 GPa. One dislocation takes the defect.", "method": "Plane-wave PAW DFT in our DFT code, at 0 K, with no vibrations or spin–orbit coupling. Every run has a cutoff of 330 eV (the middle of its fade, and below the program's default for many elements) and Gaussian smearing of 0.25 eV. PBEsol relaxed the structures, at its own lattice. The values in r²SCAN and RPBE are single points on those, scaled to each one's own volume. Each supercell's energy follows our DFT code's search for lower electronic states, magnetic ones included. The reference is a perfect supercell of 216 atoms with the same length along the line. Forces are under 0.02 eV/Å, with the atoms over 11 Å across the line from the defect held, on a 1×1×2 k-mesh that is shifted by a quarter step. Half-shifted meshes of 2×2×8 and 3×3×8 in the two cells, run from the same moments with no new search, change PBEsol's binding by +0.15 eV, which is added to each method's value. They also decide between places within 0.08 eV.", "search": "At the core the learned potential PET-MAD made 48 relaxations, from unlike sites and from random leaps. DFT relaxed 5 structures: the lowest of those and some sites picked for their strain or bonding. The perfect crystal was searched likewise, with 1 in DFT.", "known_errors": "This kind of calculation narrowly missed its check against measurements. r²SCAN gave 9 of 13 bindings within a factor of 1.5 (median error 18%), while H in Al, N in Fe, O in Ta and Ag in Al were 36 to 70% too weak. Differences between like cases had 13 of 16 signs right, but a median error of 53%, where 50% was allowed. That covers only the hosts Al, Fe, Ni, Cu, Ag, Ta and W. In a test with embedded-atom potentials, this cell bound a vacancy 6% more strongly in W and 2% more strongly in Fe than a cell over twice as wide. In 5 DFT repeats, a line at least half as long again changed the binding by 0.015 eV (3%) on average. In 11 random cases, a search twice as wide and from another seed changed none by over 0.03 eV (3%). On nine bindings in Al, Cu, Mo and W, eight of them in smaller cells, r²SCAN in VASP differed by 0.012 eV (2%) on average, and by at most 0.035 eV (9%). On 27 in Al, Nb and Ta it differed by 0.029 eV (4%) on average, and most for Fe, whose moments differed too: by 0.12 eV (14%) in Ta, and by 0.23 eV in Nb, where our DFT code found no binding. In 58 tests of r²SCAN, PBEsol and RPBE on small cells, these settings gave forces within 0.5% of those at 600 eV with the default cores.", "binding_energy_eV": {"PBEsol": 1.09, "r²SCAN": 1.12, "RPBE": 1.12}, "agreement": "All find attraction. They span 0.03 eV, or 3% of their mean size.", "by_place": {"about": "PBEsol's binding at each unlike place that it relaxed, on the relaxations' mesh, plus the finer meshes' change of the best place's binding. So the other rows can be 0.1 eV off.", "columns": ["x from the core's middle (Å)", "y", "the clean site's volume (% over the crystal's)", "nearest atoms", "binding (eV)"], "rows": [[0.3, 1.7, 15.5, "14 Mo at 2.77–3.36 Å", 1.09], [-0.7, 1.7, 15.0, "14 Mo at 2.76–3.40 Å", 1.07], [-1.8, -0.5, -2.7, "12 Mo at 2.58–3.18 Å", 0.0], [-4.7, -13.9, 0.0, "14 Mo at 2.78–3.14 Å", 0.0, "between the dislocations"], [-0.2, -2.9, -4.9, "14 Mo at 2.68–3.08 Å", -0.3]]}, "structures_in_PBEsol": {"about": "Of the main states. Atoms are given in Å from the guest, with z along the line, and at the core y normal to {110}. The crystal's nearest neighbours are 2.71 Å apart. A Löwdin charge depends on its basis, and suits only a comparison of the two places.", "clean_core": {"atoms_unlike_the_crystal's_by_common_neighbour_analysis_in_7.67_ang_of_line": {"other": 12}}, "at_the_core": {"ang_from_the_core's_middle": 1.8, "side": "away from the extra half-plane (stretched)", "clean_site's_Voronoi_volume_percent_over_the_crystal's": 15.5, "nearest_atoms": "14 Mo at 2.77–3.36 Å", "ang_off_its_site": 0.11, "host_atoms_that_moved_over_0.3_bonds": 0, "Lowdin_charge_e": -0.81, "moment_added_to_the_cell_muB": 0.0, "atoms": ["In 0.00 0.00 0.00", "Mo 1.03 2.19 -1.34", "Mo -1.04 2.19 1.34", "Mo 0.39 -2.41 1.31", "Mo -0.44 -2.42 -1.29", "Mo 1.26 -0.03 2.65", "Mo -1.27 -0.04 -2.65", "Mo -1.98 2.13 -1.28", "Mo 1.97 2.13 1.29", "Mo 3.24 0.08 0.05", "Mo -3.26 0.07 -0.04", "Mo 2.03 -2.30 -1.22", "Mo -2.08 -2.31 1.23", "Mo 2.23 0.05 -2.50", "Mo -2.24 0.04 2.51", "Mo 2.86 -2.23 1.33", "Mo -2.91 -2.25 -1.32"]}, "in_the_perfect_crystal": {"nearest_atoms": "14 Mo at 2.79–3.12 Å", "ang_off_its_site": 0.0, "host_atoms_that_moved_over_0.3_bonds": 0, "Lowdin_charge_e": -0.79, "moment_added_to_the_cell_muB": 0.0, "atoms": ["In 0.00 0.00 0.00", "Mo 0.94 0.00 2.62", "Mo -0.94 0.00 -2.62", "Mo -0.93 2.28 1.31", "Mo 0.93 -2.28 -1.31", "Mo 0.93 2.28 -1.31", "Mo -0.93 -2.28 1.31", "Mo -2.79 0.00 -0.01", "Mo 2.79 0.00 0.01", "Mo -1.80 0.00 2.53", "Mo 1.80 0.00 -2.53", "Mo -1.80 2.20 -1.27", "Mo 1.80 -2.20 1.27", "Mo 1.80 2.20 1.27", "Mo -1.80 -2.20 -1.27"]}}, "run_times": ["PBEsol relaxation of the host alone in the dipole's cell, with a search for lower electronic states, in our DFT code (609 atoms): 185 s on one H200.", "a search of a defect's sites and shapes, with the learned potential PET-MAD, 2 runs (216 to 609 atoms): 55 to 204 s each on 16 vCPUs (AMD EPYC).", "PBEsol relaxation of the defect in the dipole's cell, with a search for lower electronic states, in our DFT code (609 atoms): 166 s on one H100.", "PBEsol relaxation of the defect in the dipole's cell, with a search for lower electronic states, in our DFT code, 4 runs (609 atoms): 155 to 166 s each on one H200.", "PBEsol single point of the host alone in the dipole's cell, on a finer mesh, in our DFT code (609 atoms): 98 s on one H100.", "PBEsol single point of the defect in the dipole's cell, on a finer mesh, in our DFT code (609 atoms): 112 s on one H100.", "PBEsol single point of the defect in the dipole's cell, on a finer mesh, in our DFT code (609 atoms): 82 s on one H200.", "r²SCAN single point of the defect in the dipole's cell, with a search for lower electronic states, in our DFT code (609 atoms): 334 s on one H200.", "r²SCAN single point of the host alone in the dipole's cell, with a search for lower electronic states, in our DFT code (609 atoms): 339 s on one H100.", "RPBE single point of the defect in the dipole's cell, with a search for lower electronic states, in our DFT code (609 atoms): 149 s on one H200.", "RPBE single point of the host alone in the dipole's cell, with a search for lower electronic states, in our DFT code (609 atoms): 151 s on one H200.", "PBEsol relaxation of the host alone in the perfect supercell, with a search for lower electronic states, in our DFT code (216 atoms): 730 s on 16 vCPUs (AMD EPYC).", "PBEsol relaxation of the defect in the perfect supercell, with a search for lower electronic states, in our DFT code (216 atoms): 740 s on 16 vCPUs (AMD EPYC).", "PBEsol single point of the host alone in the perfect supercell, on a finer mesh, in our DFT code (216 atoms): 25 s on one H200.", "PBEsol single point of the defect in the perfect supercell, on a finer mesh, in our DFT code (216 atoms): 27 s on one H200.", "r²SCAN single point of the defect in the perfect supercell, with a search for lower electronic states, in our DFT code (216 atoms): 2,178 s on 16 vCPUs (AMD EPYC).", "r²SCAN single point of the host alone in the perfect supercell, with a search for lower electronic states, in our DFT code (216 atoms): 1,361 s on 16 vCPUs (AMD EPYC).", "RPBE single point of the defect in the perfect supercell, with a search for lower electronic states, in our DFT code (216 atoms): 895 s on 16 vCPUs (AMD EPYC).", "RPBE single point of the host alone in the perfect supercell, with a search for lower electronic states, in our DFT code (216 atoms): 723 s on 16 vCPUs (AMD EPYC)."]}